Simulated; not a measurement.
{"series": "Au clusters on Si(111), with one CH₃ on each top Si atom", "what_changes": "the number of atoms", "about": "These values are gathered from the members' own records, and the series may have further members that aren't given here. A pair of members is compared in the methods that have both. The methods disagree on it if two put it in opposite orders, each by more than any stated margin, and it's otherwise too close to tell if one is within that margin. Signs are counted likewise. A percentage is null where the mean size is within the margin. Agreement between methods doesn't show that they're right.", "quantities": [{"quantity": "binding of the last atom, against a lone adatom, in eV", "methods_and_checks": ["Slab DFT in our DFT code, on the lowest flat and heaped clusters that a search with learned potentials and DFT found. Each semilocal method relaxed those, and any hybrid's or VASP's values are single points. A positive binding is a gain. One that breaks or much stretches a bond of the slab counts as reacted, and is used only where no other was found, or where most clusters react. A cluster is heaped if an atom sits on top of others, or stands over 1.2 Å above one and clearly further from the slab, so an upright one counts. Any other is called flat, and can be tilted, puckered or even three-dimensional. Either may be a saddle. This method missed our own marks against measurements. In r²SCAN+rVV10, dimers' binding on metals had a median error of 47% (0.09 eV; always guessing the measured median gives 34%), too strong in 6 of 14, with the right sign in 10 of 11 changes over 0.1 eV. Lone atoms' binding, nearly all on metals, had a median error of 26% (0.53 eV; always guessing the measured median gives 15%), too strong in 21 of 26, with the right sign in 48 of 62 changes over 0.1 eV. Whether the flat cluster of six is the lower gave the observed wetting in 50 of 59 pairs, and wrongly said 'wets' in 9 and 'does not wet' in 0, while guessing that metals alone are wetted gets 50. No nitride, silica or passivated face was among these. The search can miss a form's lowest cluster, and the slab, its mesh or a sheet's cell can be too small. A search of twice the effort from another seed, on 25 random pairs whose surface mostly stays intact, ended over 0.1 eV lower for 8 of 129 structures and as much higher for 1 (by at most 1.2 eV, or 11% of that one's binding against free atoms). It found 6 forms that the first hadn't, and missed 3. With a denser mesh (and a metal one layer thicker) or a wider sheet, the binding per atom of 12 clusters of four against free atoms moved by at most 0.09 eV (2%). Heaped less flat moved by at most 0.11 eV (10% of its mean size), but for one case whose new search missed the lowest heap, by 2.0 eV."], "members": [{"member": "2 atoms", "note": "In r²SCAN+rVV10 the lone adatom has sunk into the surface, while 2 of the 2 atoms of the cluster that the energies use lie over 1.5 Å higher. So its bindings against lone adatoms include the cost of bringing those up, and don't say how atoms bind when they meet on top of the surface. A cluster on top may be only metastable, and bindings can't be compared between metals here. In rev-vdW-DF2 a structure is from another search. Its own record lists doubts.", "r²SCAN+rVV10": 2.0, "PBEsol": 0.95, "rev-vdW-DF2": 2.16, "HSE06+D3(BJ)": 2.06}, {"member": "3 atoms", "note": "In r²SCAN+rVV10 the lone adatom has sunk into the surface, while 3 of the 3 atoms of the cluster that the energies use lie over 1.5 Å higher. So its bindings against lone adatoms include the cost of bringing those up, and don't say how atoms bind when they meet on top of the surface. A reacted structure lies 1.1 eV lower in r²SCAN+rVV10. A cluster on top may be only metastable, and bindings can't be compared between metals here. In rev-vdW-DF2 a structure is from another search. Its own record lists doubts.", "r²SCAN+rVV10": 1.04, "PBEsol": 0.42, "rev-vdW-DF2": 1.21}, {"member": "4 atoms", "note": "In r²SCAN+rVV10 the lone adatom has sunk into the surface, while 4 of the 4 atoms of the cluster that the energies use lie over 1.5 Å higher. So its bindings against lone adatoms include the cost of bringing those up, and don't say how atoms bind when they meet on top of the surface. A reacted structure lies 1.7 eV lower in r²SCAN+rVV10. A cluster on top may be only metastable, and bindings can't be compared between metals here. In rev-vdW-DF2 a structure is from another search. Its own record lists doubts.", "r²SCAN+rVV10": 2.34, "PBEsol": 1.83, "rev-vdW-DF2": 2.12}, {"member": "5 atoms", "note": "In r²SCAN+rVV10 the lone adatom has sunk into the surface, while 5 of the 5 atoms of the cluster that the energies use lie over 1.5 Å higher. So its bindings against lone adatoms include the cost of bringing those up, and don't say how atoms bind when they meet on top of the surface. A reacted structure lies 2.3 eV lower in r²SCAN+rVV10. A cluster on top may be only metastable, and bindings can't be compared between metals here. In rev-vdW-DF2 a structure is from another search. Its own record lists doubts.", "r²SCAN+rVV10": 1.78, "PBEsol": 0.99, "rev-vdW-DF2": 1.83}, {"member": "6 atoms", "note": "In r²SCAN+rVV10 the lone adatom has sunk into the surface, while 6 of the 6 atoms of the cluster that the energies use lie over 1.5 Å higher. So its bindings against lone adatoms include the cost of bringing those up, and don't say how atoms bind when they meet on top of the surface. A reacted structure lies 2.0 eV lower in r²SCAN+rVV10. A cluster on top may be only metastable, and bindings can't be compared between metals here. In rev-vdW-DF2 a structure is from another search. Its own record lists doubts.", "r²SCAN+rVV10": 2.84, "PBEsol": 2.32, "rev-vdW-DF2": 2.64}], "agreement": {"margin": 0.05, "all methods": {"on_each_member's_sign": {"agree": 5, "disagree": 0}, "on_each_pair's_order": {"agree": 8, "disagree": 0, "too_close_to_tell": 2}}, "PBEsol against r²SCAN+rVV10": {"on_each_member's_sign": {"agree": 5, "disagree": 0}, "on_each_pair's_order": {"agree": 9, "disagree": 0, "too_close_to_tell": 1}, "mean_difference": -0.698, "mean_absolute_difference_as_percent_of_the_mean_size": 34.9, "mean_absolute_difference_in_changes_between_members_as_percent_of_their_mean_size": 32.5}, "rev-vdW-DF2 against r²SCAN+rVV10": {"on_each_member's_sign": {"agree": 5, "disagree": 0}, "on_each_pair's_order": {"agree": 9, "disagree": 0, "too_close_to_tell": 1}, "mean_difference": -0.008, "mean_absolute_difference_as_percent_of_the_mean_size": 8.0, "mean_absolute_difference_in_changes_between_members_as_percent_of_their_mean_size": 27.4}}}, {"quantity": "energy per atom over the bulk metal, in eV", "methods_and_checks": ["Slab DFT in our DFT code, on the lowest flat and heaped clusters that a search with learned potentials and DFT found. Each semilocal method relaxed those, and any hybrid's or VASP's values are single points. A positive binding is a gain. One that breaks or much stretches a bond of the slab counts as reacted, and is used only where no other was found, or where most clusters react. A cluster is heaped if an atom sits on top of others, or stands over 1.2 Å above one and clearly further from the slab, so an upright one counts. Any other is called flat, and can be tilted, puckered or even three-dimensional. Either may be a saddle. This method missed our own marks against measurements. In r²SCAN+rVV10, dimers' binding on metals had a median error of 47% (0.09 eV; always guessing the measured median gives 34%), too strong in 6 of 14, with the right sign in 10 of 11 changes over 0.1 eV. Lone atoms' binding, nearly all on metals, had a median error of 26% (0.53 eV; always guessing the measured median gives 15%), too strong in 21 of 26, with the right sign in 48 of 62 changes over 0.1 eV. Whether the flat cluster of six is the lower gave the observed wetting in 50 of 59 pairs, and wrongly said 'wets' in 9 and 'does not wet' in 0, while guessing that metals alone are wetted gets 50. No nitride, silica or passivated face was among these. The search can miss a form's lowest cluster, and the slab, its mesh or a sheet's cell can be too small. A search of twice the effort from another seed, on 25 random pairs whose surface mostly stays intact, ended over 0.1 eV lower for 8 of 129 structures and as much higher for 1 (by at most 1.2 eV, or 11% of that one's binding against free atoms). It found 6 forms that the first hadn't, and missed 3. With a denser mesh (and a metal one layer thicker) or a wider sheet, the binding per atom of 12 clusters of four against free atoms moved by at most 0.09 eV (2%). Heaped less flat moved by at most 0.11 eV (10% of its mean size), but for one case whose new search missed the lowest heap, by 2.0 eV."], "members": [{"member": "2 atoms", "note": "A cluster on top may be only metastable, and bindings can't be compared between metals here. In rev-vdW-DF2 a structure is from another search. Its own record lists doubts.", "r²SCAN+rVV10": 2.17, "PBEsol": 2.04, "rev-vdW-DF2": 1.86}, {"member": "3 atoms", "note": "A reacted structure lies 1.1 eV lower in r²SCAN+rVV10. A cluster on top may be only metastable, and bindings can't be compared between metals here. In rev-vdW-DF2 a structure is from another search. Its own record lists doubts.", "r²SCAN+rVV10": 2.15, "PBEsol": 2.06, "rev-vdW-DF2": 1.82}, {"member": "4 atoms", "note": "A reacted structure lies 1.7 eV lower in r²SCAN+rVV10. A cluster on top may be only metastable, and bindings can't be compared between metals here. In rev-vdW-DF2 a structure is from another search. Its own record lists doubts.", "r²SCAN+rVV10": 1.82, "PBEsol": 1.71, "rev-vdW-DF2": 1.57}, {"member": "5 atoms", "note": "A reacted structure lies 2.3 eV lower in r²SCAN+rVV10. A cluster on top may be only metastable, and bindings can't be compared between metals here. In rev-vdW-DF2 a structure is from another search. Its own record lists doubts.", "r²SCAN+rVV10": 1.74, "PBEsol": 1.67, "rev-vdW-DF2": 1.47}, {"member": "6 atoms", "note": "A reacted structure lies 2.0 eV lower in r²SCAN+rVV10. A cluster on top may be only metastable, and bindings can't be compared between metals here. In rev-vdW-DF2 a structure is from another search. Its own record lists doubts.", "r²SCAN+rVV10": 1.5, "PBEsol": 1.43, "rev-vdW-DF2": 1.28}], "agreement": {"margin": 0.04, "all methods": {"on_each_member's_sign": {"agree": 5, "disagree": 0}, "on_each_pair's_order": {"agree": 8, "disagree": 0, "too_close_to_tell": 2}}, "PBEsol against r²SCAN+rVV10": {"on_each_member's_sign": {"agree": 5, "disagree": 0}, "on_each_pair's_order": {"agree": 8, "disagree": 0, "too_close_to_tell": 2}, "mean_difference": -0.094, "mean_absolute_difference_as_percent_of_the_mean_size": 5.0, "mean_absolute_difference_in_changes_between_members_as_percent_of_their_mean_size": 9.1}, "rev-vdW-DF2 against r²SCAN+rVV10": {"on_each_member's_sign": {"agree": 5, "disagree": 0}, "on_each_pair's_order": {"agree": 9, "disagree": 0, "too_close_to_tell": 1}, "mean_difference": -0.276, "mean_absolute_difference_as_percent_of_the_mean_size": 14.7, "mean_absolute_difference_in_changes_between_members_as_percent_of_their_mean_size": 16.0}}}, {"quantity": "heaped less flat, for the whole cluster (positive if flat is lower), in eV", "methods_and_checks": ["Slab DFT in our DFT code, on the lowest flat and heaped clusters that a search with learned potentials and DFT found. Each semilocal method relaxed those, and any hybrid's or VASP's values are single points. A positive binding is a gain. One that breaks or much stretches a bond of the slab counts as reacted, and is used only where no other was found, or where most clusters react. A cluster is heaped if an atom sits on top of others, or stands over 1.2 Å above one and clearly further from the slab, so an upright one counts. Any other is called flat, and can be tilted, puckered or even three-dimensional. Either may be a saddle. This method missed our own marks against measurements. In r²SCAN+rVV10, dimers' binding on metals had a median error of 47% (0.09 eV; always guessing the measured median gives 34%), too strong in 6 of 14, with the right sign in 10 of 11 changes over 0.1 eV. Lone atoms' binding, nearly all on metals, had a median error of 26% (0.53 eV; always guessing the measured median gives 15%), too strong in 21 of 26, with the right sign in 48 of 62 changes over 0.1 eV. Whether the flat cluster of six is the lower gave the observed wetting in 50 of 59 pairs, and wrongly said 'wets' in 9 and 'does not wet' in 0, while guessing that metals alone are wetted gets 50. No nitride, silica or passivated face was among these. The search can miss a form's lowest cluster, and the slab, its mesh or a sheet's cell can be too small. A search of twice the effort from another seed, on 25 random pairs whose surface mostly stays intact, ended over 0.1 eV lower for 8 of 129 structures and as much higher for 1 (by at most 1.2 eV, or 11% of that one's binding against free atoms). It found 6 forms that the first hadn't, and missed 3. With a denser mesh (and a metal one layer thicker) or a wider sheet, the binding per atom of 12 clusters of four against free atoms moved by at most 0.09 eV (2%). Heaped less flat moved by at most 0.11 eV (10% of its mean size), but for one case whose new search missed the lowest heap, by 2.0 eV."], "members": [{"member": "3 atoms", "note": "A reacted structure lies 1.1 eV lower in r²SCAN+rVV10. A cluster on top may be only metastable, and bindings can't be compared between metals here. In rev-vdW-DF2 a structure is from another search. Its own record lists doubts.", "r²SCAN+rVV10": -0.03, "PBEsol": -0.02, "rev-vdW-DF2": 0.24}, {"member": "4 atoms", "note": "A reacted structure lies 1.7 eV lower in r²SCAN+rVV10. A cluster on top may be only metastable, and bindings can't be compared between metals here. In rev-vdW-DF2 a structure is from another search. Its own record lists doubts.", "r²SCAN+rVV10": -0.47, "PBEsol": -0.67, "rev-vdW-DF2": -0.33, "HSE06+D3(BJ)": -0.42}, {"member": "5 atoms", "note": "A reacted structure lies 2.3 eV lower in r²SCAN+rVV10. A cluster on top may be only metastable, and bindings can't be compared between metals here. In rev-vdW-DF2 a structure is from another search. Its own record lists doubts.", "r²SCAN+rVV10": 0.15, "PBEsol": 0.05, "rev-vdW-DF2": 0.19}, {"member": "6 atoms", "note": "A reacted structure lies 2.0 eV lower in r²SCAN+rVV10. A cluster on top may be only metastable, and bindings can't be compared between metals here. In rev-vdW-DF2 a structure is from another search. Its own record lists doubts.", "r²SCAN+rVV10": 0.12, "PBEsol": -0.22, "rev-vdW-DF2": 0.12, "HSE06+D3(BJ)": 0.26}], "agreement": {"margin": 0.05, "all methods": {"on_each_member's_sign": {"agree": 1, "disagree": 1, "too_close_to_tell": 2}, "on_each_pair's_order": {"agree": 3, "disagree": 1, "too_close_to_tell": 2}}, "PBEsol against r²SCAN+rVV10": {"on_each_member's_sign": {"agree": 1, "disagree": 1, "too_close_to_tell": 2}, "on_each_pair's_order": {"agree": 4, "disagree": 1, "too_close_to_tell": 1}, "mean_difference": -0.158, "mean_absolute_difference_as_percent_of_the_mean_size": 84.4, "mean_absolute_difference_in_changes_between_members_as_percent_of_their_mean_size": 57.2}, "rev-vdW-DF2 against r²SCAN+rVV10": {"on_each_member's_sign": {"agree": 3, "disagree": 0, "too_close_to_tell": 1}, "on_each_pair's_order": {"agree": 3, "disagree": 1, "too_close_to_tell": 2}, "mean_difference": 0.112, "mean_absolute_difference_as_percent_of_the_mean_size": 58.4, "mean_absolute_difference_in_changes_between_members_as_percent_of_their_mean_size": 45.3}, "HSE06+D3(BJ) against r²SCAN+rVV10": {"on_each_member's_sign": {"agree": 2, "disagree": 0}, "on_each_pair's_order": {"agree": 1, "disagree": 0}, "mean_difference": 0.095, "mean_absolute_difference_as_percent_of_the_mean_size": 32.2, "mean_absolute_difference_in_changes_between_members_as_percent_of_their_mean_size": 15.3}}}]}